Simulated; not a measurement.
{"material": "Pn-3m Cu₂O(111) on P-3m1 Ba₅Nb₄O₁₅(0001)", "family": "junctions of semiconductors and insulators", "design": {"substrate": "Ba5Nb4O15", "film": "Cu2O", "fit": 1}, "method": "One abrupt interface between two stoichiometric slabs in vacuum, at 0 K, with the film strained to the substrate. Indices are on the axes of each space group's standard setting. Each crystal was relaxed beforehand in r²SCAN+rVV10 in VASP. The learned potential PET-MAD ranked its faces and endings, and with D3 chose the arrangement, and but for magnetic metals and some other magnets set the film's thinning and inner displacements and each slab's far face, which DFT holds as they are. r²SCAN+rVV10 in our DFT code (PAW, 480 eV, dipole correction) relaxed up to 6 Å on each side of the interface, and the same atoms of each slab alone, for up to three pairs of endings. The values are those of the pair with the highest work of separation less the cost of its two cuts, which is the potential's less what the bare slabs gain in DFT. Band edges are those of the unstrained bulk crystals in HSE06, plus any spin–orbit shift from r²SCAN in VASP, lined up by the atoms' potentials in each slab's middle, and followed to the interface along any field there.", "check_against_measurements": {"summary": "The valence offsets were compared with published measurements on 103 pairs, whatever face was measured, and the conduction offsets on 40, many of them derived from measured gaps. They were 0.91 and 0.93 eV off (root mean square). Half of the valence offsets were within 0.38 eV, but 19 missed by over 1 eV, and the worst by 3.9 eV. Sorted afterwards, those with a face that is said to be made neutral by a partly filled plane, or with a warning of a field, did no better than predicting no change, and those with a gap of over 6 eV were about 1.2 eV off. The work and the dipole are unchecked. About a fifth of the library was added after this comparison: most of its magnets, ordered alloys and semimetals, every crystal of over 24 atoms, and those with Pr, Nd or a noble gas.", "properties": {"valence offset": {"bar": "missed, with a mean error in a change of 0.92 eV, against a bar of 0.35 and 1.76 for predicting no change", "least_change_taken_as_resolved": "0.95 eV"}, "conduction offset": {"bar": "missed, with a mean error in a change of 0.70 eV, against a bar of 0.35 and 1.42 for predicting no change", "least_change_taken_as_resolved": "0.95 eV"}}}, "warnings": ["Nothing tests how far the two crystals would react in time, or whether this interface could be grown. Other faces, endings or oxygen contents can give very different values."], "substrate": {"formula": "Ba5Nb4O15", "space_group": "P-3m1", "lattice_lengths_A": [5.789, 5.789, 11.753], "face": "(0001)", "cells_in_the_ending": 1, "outer_planes_before_relaxing": "Ba, O₃ at 0.5 Å, Nb at 1.3 Å, BaO₃ at 2.7 Å", "on_the_relaxed_bare_face": "each element's outermost atom lies at a depth of 0.0 Å for Ba, 0.3 Å for O and 1.1 Å for Nb", "hse06_gap_eV": 4.1, "r2scan_rvv10_gap_without_spin_orbit_coupling_eV": 3.18, "spin_orbit_coupling_included": true, "bare_ionisation_energy_eV": 5.95, "bare_electron_affinity_eV": 1.85}, "film": {"formula": "Cu2O", "space_group": "Pn-3m", "lattice_lengths_A": [4.24, 4.24, 4.24], "face": "(111)", "cells_in_the_ending": 1, "outer_planes_before_relaxing": "O, Cu₄ at 0.6 Å, O at 1.2 Å, O at 2.4 Å", "on_the_relaxed_bare_face": "each element's outermost atom lies at a depth of 0.0 Å for O and 0.8 Å for Cu", "note": "The lattice lengths are the unstrained crystal's, and the bare levels the strained film's.", "hse06_gap_eV": 1.95, "r2scan_rvv10_gap_without_spin_orbit_coupling_eV": 0.79, "spin_orbit_coupling_included": true, "bare_ionisation_energy_eV": 5.84, "bare_electron_affinity_eV": 3.89}, "fit": "1 cell of Cu₂O(111) on 1 of Ba₅Nb₄O₁₅(0001), with [01-1] along [11-20], in 29.0 Å² and 102 atoms; the film is strained by −3.5% and −3.5% in the plane and +5.9% along its normal", "values": {"valence_offset_eV": 2.59, "conduction_offset_eV": 0.44, "work_of_separation_J_per_m2": 0.99, "shortest_distance_across_A": 1.91, "interface_dipole_eV": 2.48, "alignment": "staggered (type II), with the lower conduction edge in Ba₅Nb₄O₁₅ and the higher valence edge in Cu₂O"}, "standard_errors": {}, "definitions": {"valence_offset_eV": "The film's valence edge less the substrate's.", "conduction_offset_eV": "The film's conduction edge less the substrate's.", "work_of_separation_J_per_m2": "The energy to part the interface into two relaxed slabs, with the film still strained.", "shortest_distance_across_A": "The shortest distance between an atom of the substrate and one of the film.", "interface_dipole_eV": "How far joining raises the film's levels against the substrate's, from where a common vacuum level puts them."}, "search": ["the learned potential PET-MAD, with D3's dispersion, relaxed 32 placings, and has a work of separation of 1.08 J/m² for this one", "Ba₅Nb₄O₁₅ ends, before relaxing and in one cell of its face, in Ba, O₃ at 0.5 Å, Nb at 1.3 Å, BaO₃ at 2.7 Å", "Cu₂O ends, before relaxing and in one cell of its face, in O, Cu₄ at 0.6 Å, O at 1.2 Å, O at 2.4 Å"], "other_endings": [], "bonding": "shortest distance across 1.91 Å (Cu–O, the film's atom first); contacts within 1.17 times their covalent radii and 0.7 Å of both atoms' shortest: Cu–O 3.4 per nm² at 1.91 Å, O–Ba 3.4 per nm² at 2.53 Å, Cu–Ba 3.4 per nm² at 3.02 Å", "structure": {"cell_A": [[5.789, 0.0, 0.0], [-2.894, 5.013, 0.0], [0.0, 0.0, 60.48]], "symbols": "Ba O O O Nb Ba O O O Nb Ba O O O Nb O O O Ba Nb O O O Ba Ba O O O Nb Ba O O O Nb Ba O O O Nb O O O Ba Nb O O O Ba O Cu Cu Cu Cu O O Cu Cu Cu Cu O O Cu Cu Cu Cu O O Cu Cu Cu Cu O O Cu Cu Cu Cu O O Cu Cu Cu Cu O O Cu Cu Cu Cu O O Cu Cu Cu Cu O O Cu Cu Cu Cu O", "substrate_atoms": 48, "positions_from_the_learned_potential_A": [[0.0, 3.35, 7.64], [2.9, 3.38, 7.9], [1.41, 0.83, 7.9], [4.37, 0.81, 7.9], [-0.0, 0.0, 8.72], [2.89, 1.67, 9.96], [-0.0, 1.72, 10.21], [1.41, 4.15, 10.21], [-1.41, 4.16, 10.21], [0.0, 3.34, 11.26], [0.0, 0.0, 12.49], [4.34, 2.51, 12.49], [1.45, 2.51, 12.49], [2.89, -0.0, 12.49], [2.89, 1.67, 13.73], [2.89, 3.32, 14.75], [1.47, 0.85, 14.75], [4.32, 0.85, 14.75], [-0.0, 3.34, 14.94], [0.0, 0.0, 16.22], [-0.0, 1.65, 17.05], [1.47, 4.19, 17.05], [-1.47, 4.19, 17.05], [2.89, 1.67, 17.53], [-0.0, 3.34, 19.2], [2.89, 3.37, 19.68], [1.43, 0.82, 19.68], [4.36, 0.82, 19.68], [0.0, 0.0, 20.51], [2.89, 1.67, 21.78], [-0.0, 1.7, 21.98], [1.43, 4.17, 21.98], [-1.43, 4.17, 21.98], [-0.0, 3.34, 23.0], [0.0, 0.0, 24.24], [4.34, 2.51, 24.24], [1.45, 2.51, 24.24], [2.89, -0.0, 24.24], [2.89, 1.71, 25.46], [2.89, 3.37, 26.4], [1.47, 0.92, 26.59], [4.32, 0.92, 26.59], [0.0, 3.36, 26.67], [2.89, 4.98, 28.02], [-0.0, 1.39, 29.28], [1.52, 4.0, 28.67], [-1.52, 4.0, 28.67], [2.89, 1.67, 29.03], [-0.01, 1.51, 52.84], [0.0, 4.86, 52.09], [2.88, 4.91, 52.04], [4.38, 2.33, 52.04], [1.39, 2.32, 52.04], [2.89, 3.19, 51.38], [-0.01, 4.86, 50.2], [2.89, 3.19, 49.53], [-0.01, 3.2, 49.46], [1.45, 0.68, 49.46], [4.32, 0.67, 49.46], [-0.01, 1.52, 48.75], [2.88, 3.19, 47.68], [-0.01, 1.52, 46.93], [2.89, 1.52, 46.93], [1.44, 4.03, 46.93], [-1.46, 4.03, 46.93], [-0.01, 4.86, 46.18], [-0.01, 1.52, 45.09], [-0.01, 4.86, 44.34], [2.89, 4.86, 44.34], [4.33, 2.36, 44.34], [1.44, 2.36, 44.34], [2.88, 3.19, 43.59], [-0.01, 4.86, 42.5], [2.88, 3.19, 41.75], [-0.01, 3.19, 41.75], [1.44, 0.69, 41.75], [4.33, 0.68, 41.75], [-0.01, 1.52, 41.0], [2.88, 3.19, 39.9], [-0.01, 1.52, 39.16], [2.89, 1.52, 39.15], [1.44, 4.03, 39.16], [-1.46, 4.03, 39.15], [-0.01, 4.86, 38.41], [-0.01, 1.52, 37.31], [-0.01, 4.86, 36.56], [2.89, 4.86, 36.56], [4.33, 2.36, 36.56], [1.44, 2.36, 36.56], [2.88, 3.19, 35.84], [-0.0, 4.86, 34.73], [2.89, 3.26, 34.02], [0.0, 3.19, 33.92], [1.4, 0.67, 33.98], [4.39, 0.68, 33.99], [-0.0, 1.53, 33.09], [2.89, 3.26, 32.19], [-0.01, 1.53, 31.18], [2.9, 1.43, 32.05], [1.38, 4.09, 31.63], [-1.38, 4.09, 31.64], [-0.0, 5.0, 30.94]], "relaxed_positions_A": [[0.0, 3.35, 7.64], [2.9, 3.38, 7.9], [1.41, 0.83, 7.9], [4.37, 0.81, 7.9], [-0.0, 0.0, 8.72], [2.89, 1.67, 9.96], [-0.0, 1.72, 10.21], [1.41, 4.15, 10.21], [-1.41, 4.16, 10.21], [0.0, 3.34, 11.26], [0.0, 0.0, 12.49], [4.34, 2.51, 12.49], [1.45, 2.51, 12.49], [2.89, 0.0, 12.49], [2.89, 1.67, 13.73], [2.89, 3.32, 14.75], [1.47, 0.85, 14.75], [4.32, 0.85, 14.75], [0.0, 3.34, 14.94], [0.0, 0.0, 16.22], [0.0, 1.65, 17.05], [1.47, 4.19, 17.05], [-1.47, 4.19, 17.05], [2.89, 1.67, 17.53], [0.0, 3.34, 19.2], [2.89, 3.37, 19.68], [1.43, 0.82, 19.68], [4.36, 0.82, 19.68], [0.0, 0.0, 20.51], [2.89, 1.67, 21.78], [0.0, 1.7, 21.98], [1.43, 4.17, 21.98], [-1.43, 4.17, 21.98], [0.0, 3.34, 23.0], [0.0, 0.0, 24.24], [4.34, 2.51, 24.24], [1.45, 2.51, 24.24], [2.89, 0.0, 24.24], [2.89, 1.7, 25.48], [2.89, 3.36, 26.4], [1.47, 0.92, 26.58], [4.32, 0.92, 26.58], [-0.0, 3.36, 26.68], [2.89, 5.0, 28.03], [-0.0, 1.4, 29.28], [1.51, 4.01, 28.66], [-1.51, 4.02, 28.66], [2.89, 1.68, 29.07], [-0.0, 1.5, 52.88], [0.01, 4.85, 52.13], [2.89, 4.9, 52.08], [4.39, 2.32, 52.09], [1.4, 2.31, 52.08], [2.89, 3.18, 51.42], [-0.01, 4.85, 50.25], [2.9, 3.18, 49.57], [-0.0, 3.19, 49.5], [1.45, 0.67, 49.5], [4.33, 0.66, 49.5], [-0.0, 1.51, 48.79], [2.89, 3.18, 47.72], [-0.0, 1.51, 46.98], [2.89, 1.51, 46.97], [1.44, 4.02, 46.98], [-1.45, 4.02, 46.98], [-0.0, 4.85, 46.23], [-0.0, 1.51, 45.13], [-0.0, 4.85, 44.38], [2.89, 4.85, 44.38], [4.34, 2.35, 44.39], [1.44, 2.35, 44.38], [2.89, 3.18, 43.64], [-0.0, 4.85, 42.54], [2.89, 3.18, 41.79], [-0.0, 3.18, 41.79], [1.44, 0.68, 41.79], [4.34, 0.68, 41.79], [-0.0, 1.51, 41.04], [2.89, 3.18, 39.95], [-0.0, 1.51, 39.2], [2.89, 1.51, 39.2], [1.44, 4.02, 39.2], [-1.45, 4.02, 39.2], [-0.0, 4.85, 38.45], [-0.0, 1.51, 37.36], [-0.0, 4.85, 36.61], [2.89, 4.85, 36.61], [4.34, 2.35, 36.61], [1.44, 2.35, 36.61], [2.89, 3.18, 35.88], [-0.0, 4.85, 34.77], [2.89, 3.25, 34.06], [-0.0, 3.18, 33.97], [1.4, 0.69, 34.02], [4.38, 0.69, 34.02], [-0.0, 1.53, 33.12], [2.9, 3.26, 32.22], [-0.0, 1.51, 31.19], [2.9, 1.43, 32.08], [1.39, 4.09, 31.63], [-1.39, 4.09, 31.63], [0.0, 4.99, 30.96]], "largest_force_eV_per_A": 0.07}, "run_times": ["structure search with the learned potential PET-MAD and D3 (102 atoms): 197 s on 16 vCPUs (AMD EPYC).", "r²SCAN+rVV10 potentials and edges of a bulk crystal in our DFT code, 2 runs (6 to 24 atoms): 6 s each on 16 vCPUs (AMD EPYC).", "HSE06 band edges of a bulk crystal in our DFT code (24 atoms): 9 s on 60 vCPUs (AMD EPYC).", "HSE06 band edges of a bulk crystal in our DFT code (6 atoms): 9 s on 16 vCPUs (AMD EPYC).", "r²SCAN+rVV10 relaxation of a slab in our DFT code, 3 runs (48 to 102 atoms): 86 to 695 s each on 16 vCPUs (AMD EPYC, Intel Xeon).", "r²SCAN+rVV10 single point of a slab in our DFT code, 3 runs (48 to 102 atoms): 19 to 248 s each on 16 vCPUs (AMD EPYC)."]}